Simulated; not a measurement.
{"series": "Sb clusters on hydroxylated α-Al₂O₃(0001), with 15.3 bridging OH per nm²", "what_changes": "the number of atoms", "about": "These values are gathered from the members' own records, and the series may have further members that aren't given here. A pair of members is compared in the methods that have both. The methods disagree on it if two put it in opposite orders, each by more than any stated margin, and it's otherwise too close to tell if one is within that margin. Signs are counted likewise. A percentage is null where the mean size is within the margin. Agreement between methods doesn't show that they're right.", "quantities": [{"quantity": "binding of the last atom, against a lone adatom, in eV", "methods_and_checks": ["Slab DFT in our DFT code, on the lowest flat and heaped clusters that a search with learned potentials and DFT found. Each semilocal method relaxed those, and any hybrid's or VASP's values are single points. A positive binding is a gain. One that breaks or much stretches a bond of the slab counts as reacted, and is used only where no other was found, or where most clusters react. A cluster is heaped if an atom sits on top of others, or stands over 1.2 Å above one and clearly further from the slab, so an upright one counts. Any other is called flat, and can be tilted, puckered or even three-dimensional. Either may be a saddle. This method missed our own marks against measurements. In r²SCAN+rVV10, dimers' binding on metals had a median error of 47% (0.09 eV; always guessing the measured median gives 34%), too strong in 6 of 14, with the right sign in 10 of 11 changes over 0.1 eV. Lone atoms' binding, nearly all on metals, had a median error of 26% (0.53 eV; always guessing the measured median gives 15%), too strong in 21 of 26, with the right sign in 48 of 62 changes over 0.1 eV. Whether the flat cluster of six is the lower gave the observed wetting in 50 of 59 pairs, and wrongly said 'wets' in 9 and 'does not wet' in 0, while guessing that metals alone are wetted gets 50. No nitride, silica or passivated face was among these. The search can miss a form's lowest cluster, and the slab, its mesh or a sheet's cell can be too small. A search of twice the effort from another seed, on 25 random pairs whose surface mostly stays intact, ended over 0.1 eV lower for 8 of 129 structures and as much higher for 1 (by at most 1.2 eV, or 11% of that one's binding against free atoms). It found 6 forms that the first hadn't, and missed 3. With a denser mesh (and a metal one layer thicker) or a wider sheet, the binding per atom of 12 clusters of four against free atoms moved by at most 0.09 eV (2%). Heaped less flat moved by at most 0.11 eV (10% of its mean size), but for one case whose new search missed the lowest heap, by 2.0 eV."], "members": [{"member": "2 atoms", "note": "Its flat form's atoms differ in height by 1.0 Å, so that form isn't a level layer.", "r²SCAN+rVV10": 2.52, "PBEsol": 2.73, "rev-vdW-DF2": 2.64, "HSE06+D3(BJ)": 2.39}, {"member": "3 atoms", "note": "Its flat form's atoms differ in height by 1.1 Å, so that form isn't a level layer.", "r²SCAN+rVV10": 2.3, "PBEsol": 2.35, "rev-vdW-DF2": 2.12}, {"member": "4 atoms", "note": "Its flat form's atoms differ in height by 0.9 Å, so that form isn't a level layer.", "r²SCAN+rVV10": 3.09, "PBEsol": 3.32, "rev-vdW-DF2": 3.09}, {"member": "5 atoms", "r²SCAN+rVV10": 1.19, "PBEsol": 1.25, "rev-vdW-DF2": 1.16}, {"member": "6 atoms", "note": "Its flat form's atoms differ in height by 1.2 Å, so that form isn't a level layer.", "r²SCAN+rVV10": 2.36, "PBEsol": 2.61, "rev-vdW-DF2": 2.4}], "agreement": {"margin": 0.05, "all methods": {"on_each_member's_sign": {"agree": 5, "disagree": 0}, "on_each_pair's_order": {"agree": 10, "disagree": 0}}, "PBEsol against r²SCAN+rVV10": {"on_each_member's_sign": {"agree": 5, "disagree": 0}, "on_each_pair's_order": {"agree": 10, "disagree": 0}, "mean_difference": 0.16, "mean_absolute_difference_as_percent_of_the_mean_size": 7.0, "mean_absolute_difference_in_changes_between_members_as_percent_of_their_mean_size": 14.2}, "rev-vdW-DF2 against r²SCAN+rVV10": {"on_each_member's_sign": {"agree": 5, "disagree": 0}, "on_each_pair's_order": {"agree": 10, "disagree": 0}, "mean_difference": -0.01, "mean_absolute_difference_as_percent_of_the_mean_size": 3.2, "mean_absolute_difference_in_changes_between_members_as_percent_of_their_mean_size": 16.7}}}, {"quantity": "heaped less flat, for the whole cluster (positive if flat is lower), in eV", "methods_and_checks": ["Slab DFT in our DFT code, on the lowest flat and heaped clusters that a search with learned potentials and DFT found. Each semilocal method relaxed those, and any hybrid's or VASP's values are single points. A positive binding is a gain. One that breaks or much stretches a bond of the slab counts as reacted, and is used only where no other was found, or where most clusters react. A cluster is heaped if an atom sits on top of others, or stands over 1.2 Å above one and clearly further from the slab, so an upright one counts. Any other is called flat, and can be tilted, puckered or even three-dimensional. Either may be a saddle. This method missed our own marks against measurements. In r²SCAN+rVV10, dimers' binding on metals had a median error of 47% (0.09 eV; always guessing the measured median gives 34%), too strong in 6 of 14, with the right sign in 10 of 11 changes over 0.1 eV. Lone atoms' binding, nearly all on metals, had a median error of 26% (0.53 eV; always guessing the measured median gives 15%), too strong in 21 of 26, with the right sign in 48 of 62 changes over 0.1 eV. Whether the flat cluster of six is the lower gave the observed wetting in 50 of 59 pairs, and wrongly said 'wets' in 9 and 'does not wet' in 0, while guessing that metals alone are wetted gets 50. No nitride, silica or passivated face was among these. The search can miss a form's lowest cluster, and the slab, its mesh or a sheet's cell can be too small. A search of twice the effort from another seed, on 25 random pairs whose surface mostly stays intact, ended over 0.1 eV lower for 8 of 129 structures and as much higher for 1 (by at most 1.2 eV, or 11% of that one's binding against free atoms). It found 6 forms that the first hadn't, and missed 3. With a denser mesh (and a metal one layer thicker) or a wider sheet, the binding per atom of 12 clusters of four against free atoms moved by at most 0.09 eV (2%). Heaped less flat moved by at most 0.11 eV (10% of its mean size), but for one case whose new search missed the lowest heap, by 2.0 eV."], "members": [{"member": "3 atoms", "note": "Its flat form's atoms differ in height by 1.1 Å, so that form isn't a level layer.", "r²SCAN+rVV10": 0.52, "PBEsol": 0.54, "rev-vdW-DF2": 0.49}, {"member": "4 atoms", "note": "Its flat form's atoms differ in height by 0.9 Å, so that form isn't a level layer.", "r²SCAN+rVV10": -1.65, "rev-vdW-DF2": -1.71, "HSE06+D3(BJ)": -1.63}, {"member": "6 atoms", "note": "Its flat form's atoms differ in height by 1.2 Å, so that form isn't a level layer.", "r²SCAN+rVV10": -1.76, "PBEsol": -1.73, "rev-vdW-DF2": -1.53, "HSE06+D3(BJ)": -1.79}], "agreement": {"margin": 0.05, "all methods": {"on_each_member's_sign": {"agree": 3, "disagree": 0}, "on_each_pair's_order": {"agree": 2, "disagree": 1}}, "rev-vdW-DF2 against r²SCAN+rVV10": {"on_each_member's_sign": {"agree": 3, "disagree": 0}, "on_each_pair's_order": {"agree": 2, "disagree": 1}, "mean_difference": 0.0467, "mean_absolute_difference_as_percent_of_the_mean_size": 8.1, "mean_absolute_difference_in_changes_between_members_as_percent_of_their_mean_size": 12.7}, "PBEsol against r²SCAN+rVV10": {"on_each_member's_sign": {"agree": 2, "disagree": 0}, "on_each_pair's_order": {"agree": 1, "disagree": 0}, "mean_difference": 0.025, "mean_absolute_difference_as_percent_of_the_mean_size": 2.2, "mean_absolute_difference_in_changes_between_members_as_percent_of_their_mean_size": 0.4}, "HSE06+D3(BJ) against r²SCAN+rVV10": {"on_each_member's_sign": {"agree": 2, "disagree": 0}, "on_each_pair's_order": {"agree": 1, "disagree": 0}, "mean_difference": -0.005, "mean_absolute_difference_as_percent_of_the_mean_size": 1.5, "mean_absolute_difference_in_changes_between_members_as_percent_of_their_mean_size": 45.5}}}]}